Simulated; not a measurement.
{"property": "nucleation of a metal on a surface: a small cluster", "metal": "Rh", "atoms": 3, "substrate": "Si(111), with one H on each top Si atom", "series": ["Rh clusters on Si(111), with one H on each top Si atom, by the number of atoms", "Clusters of 3 atoms on Si(111), with one H on each top Si atom, by the metal", "Clusters of 3 Rh atoms, by the substrate"], "slab": "The slab was cut from the bulk crystal, with 3 bilayers and an H-capped back. The lowest bilayer and its H are held. Its cell has 72 atoms.", "method": "Plane-wave PAW DFT, with a dipole correction, a 2×2 k-mesh and 0.03 eV of Gaussian smearing, from which the energies are extrapolated to none. r²SCAN+rVV10 (cutoff 510 eV) chose the structures. PBEsol (510 eV) and rev-vdW-DF2 (510 eV) relaxed those again wherever they give a value, with no wider search. All are on r²SCAN+rVV10's lattice. In the DFT code each final energy had a search for lower electronic states with collinear spins, which doesn't try every magnetic order. There is no spin–orbit, zero-point or thermal term, and no vibrations were calculated. The free atom is in each method's lowest state, which needn't be the real atom's.", "search": "The learned potentials PET-MAD-S v1.6.0 and PET-OMat-S v1.0.0 (with D3) and a third one relaxed 594 random, grown and altered starts, some of them as deep as the lone adatom, and any that split or came within 4.3 Å of its periodic image was dropped. r²SCAN+rVV10 at 450 eV on a 1×1 k-mesh shifted off Γ began to relax 12 of their low structures, and went on with 6, of which 2 had the full settings. A potential also chose some of the relaxations' steps, but every structure here ends on DFT's own forces (at most 0.06 eV/Å, or 0.08 in the other relaxed methods). The lone adatom was relaxed from a structure that another search had found.", "definitions": "On the learned potentials most of this metal's clusters break bonds of this surface, so flat and heaped ones aren't compared. The energies are of the lowest structure that was met by relaxing clusters onto the surface, and include any reaction, so the binding against free atoms is only a lower bound. A positive binding is a gain.", "known_errors": "This method missed our own marks against measurements. In r²SCAN+rVV10, dimers' binding on metals had a median error of 47% (0.09 eV; always guessing the measured median gives 34%), too strong in 6 of 14, with the right sign in 10 of 11 changes over 0.1 eV. Lone atoms' binding, nearly all on metals, had a median error of 26% (0.53 eV; always guessing the measured median gives 15%), too strong in 21 of 26, with the right sign in 48 of 62 changes over 0.1 eV. Whether the flat cluster of six is the lower gave the observed wetting in 50 of 59 pairs, and wrongly said 'wets' in 9 and 'does not wet' in 0, while guessing that metals alone are wetted gets 50. No nitride, silica or passivated face was among these. A search of twice the effort from another seed, on 5 random pairs of this sort, ended over 0.1 eV lower for 3 of 10 structures and as much higher for 1 (by at most 0.6 eV, or 4% of that one's binding against free atoms).", "doubts": ["Some of these results are doubtful; see the notes after them."], "energies_eV": {"binding per atom, against lone adatoms": {"r²SCAN+rVV10": 0.64, "PBEsol": 0.58, "rev-vdW-DF2": 0.69}, "energy per atom over the bulk metal": {"r²SCAN+rVV10": 0.53, "PBEsol": 0.2, "rev-vdW-DF2": 0.59}, "binding per atom, against free atoms": {"r²SCAN+rVV10": 5.26, "PBEsol": 6.48, "rev-vdW-DF2": 5.52}}, "agreement_on_the_sign": {"binding per atom, against lone adatoms": "all 3 methods agree"}, "structures_in_r²SCAN+rVV10": {"surface_cell_ang": [[11.53, 0.0], [-5.77, 9.99]], "lowest": {"shape": "planar", "raised_atoms": 0, "distances_between_neighbours_ang": [2.78, 2.78], "each_atom's_nearest_in_the_slab_ang": ["Si 2.35, Si 2.36, Si 2.36, Si 2.40, Si 2.41, Si 2.51", "Si 2.35, Si 2.36, Si 2.36, Si 2.40, Si 2.41, Si 2.51", "Si 2.32, Si 2.46, Si 2.46, Si 2.47, Si 2.47, Si 2.58"], "heights_over_the_clean_slab's_highest_atom_but_H_ang": [-2.93, -2.92, -1.75], "largest_move_of_a_slab_atom_but_H_ang": 0.51, "atoms'_Hirshfeld_moments_muB": [0.0, 0.0, 0.0], "moment_of_the_cell_muB": 0.0, "work_function_eV": 4.47, "binding_within_the_cluster_lifted_off_and_frozen_eV": 3.53, "binding_of_that_frozen_cluster_to_the_slab_eV": 12.25, "distance_to_its_periodic_image_ang": 7.8, "atoms_from_its_middle_ang": ["Rh 1.42 1.36 -0.40", "Rh -0.46 -1.92 -0.38", "Rh -0.96 0.56 0.78"], "nearest_slab_atoms_ang": ["Si -0.35 0.20 -1.42", "Si 1.68 -0.97 -0.18", "Si -0.58 -4.27 -0.54", "Si 3.40 2.64 -0.54", "Si -0.56 2.71 -0.35", "Si -2.62 -0.87 -0.36", "Si 1.40 -3.07 -1.38", "Si 3.36 0.32 -1.38", "Si -2.54 -0.87 2.01", "Si -0.51 2.63 2.02", "Si 1.41 3.67 -1.37", "Si -2.47 -3.06 -1.37", "Si -2.49 1.44 2.66", "Si 1.40 -0.80 2.17", "Si -0.58 -1.99 2.72", "Si 1.44 1.50 2.73", "Si -0.54 -4.15 1.81", "Si 3.34 2.56 1.82"]}}, "lone_adatom": {"binding_against_the_free_atom_eV": {"r²SCAN+rVV10": 4.63, "PBEsol": 5.89, "rev-vdW-DF2": 4.83}, "in_r²SCAN+rVV10": {"each_atom's_nearest_in_the_slab_ang": ["Si 2.42, Si 2.43, Si 2.43, Si 2.49, Si 2.68, Si 2.68"], "heights_over_the_clean_slab's_highest_atom_but_H_ang": [-2.38], "largest_move_of_a_slab_atom_but_H_ang": 0.1, "atoms'_Hirshfeld_moments_muB": [0.4], "moment_of_the_cell_muB": 1.0, "work_function_eV": 4.56}}, "free_atom's_unpaired_electrons": {"r²SCAN+rVV10": 3.0, "PBEsol": 3.0, "rev-vdW-DF2": 3.0, "HSE06+D3(BJ)": 3.0}, "bulk_metal_cohesive_energy_eV": {"r²SCAN+rVV10": 5.79, "PBEsol": 6.67, "rev-vdW-DF2": 6.11}, "clean_slab_in_r²SCAN+rVV10": {"band_edges_from_the_vacuum_on_a_3x3_mesh_through_Gamma_eV": [-4.92, -3.63]}, "other_runs": "Those of the lone adatom, the clean slab and the other references are in this pair's record of two atoms, and each smaller cluster's in its own.", "notes_on_the_results": {"doubts": ["The lone adatom lies 2.4 Å below the slab's highest atom but H, and so in the surface or a hollow of it.", "An atom of the lowest cluster of 2 lies 2.6 Å below the slab's highest atom but H, and so in the surface or a hollow of it.", "An atom of the lowest cluster lies 2.9 Å below the slab's highest atom but H, and so in the surface or a hollow of it.", "The cluster that the energies use lies wholly beneath the slab's top layer, so they say nothing of how the metal binds to this surface or wets it.", "On the learned potentials, bonds of the slab parted under 100% of the clusters of four that were let down on it. Such structures are many, so a lower one may well have been missed, for the lone adatom too."]}, "run_times": ["relaxations with a learned potential, and not DFT, 2 runs (75 atoms): 11 to 19 s each on one shared H100.", "search for a cluster's structures on the learned potential PET-MAD-S v1.6.0 (75 atoms): 869 s on 8 vCPUs (AMD EPYC).", "search for a cluster's structures on the learned potential PET-OMat-S v1.0.0 (75 atoms): 833 s on 8 vCPUs (AMD EPYC).", "r²SCAN+rVV10 points of a first look at a cluster, in the DFT code, 5 runs (75 atoms): 78 to 163 s each on 8 vCPUs (AMD EPYC, Intel Xeon).", "r²SCAN+rVV10 points of a first look at a cluster (first steps chosen on PET-MAD-S v1.6.0, corrected to them), in the DFT code (75 atoms): 210 s on 8 vCPUs (AMD EPYC).", "r²SCAN+rVV10 points of a first look at a cluster (first steps chosen on PET-OMat-S v1.0.0, corrected to them), in the DFT code, 2 runs (75 atoms): 151 to 163 s each on 8 vCPUs (AMD EPYC, Intel Xeon).", "r²SCAN+rVV10 points that relax a cluster (first steps chosen on PET-MAD-S v1.6.0, corrected to them), in the DFT code (75 atoms): 187 s on 8 vCPUs (AMD EPYC).", "r²SCAN+rVV10 points that relax a cluster (first steps chosen on PET-OMat-S v1.0.0, corrected to them), in the DFT code, 2 runs (75 atoms): 76 to 201 s each on 8 vCPUs (AMD EPYC).", "r²SCAN+rVV10 points that relax a cluster, in the DFT code (75 atoms): 81 s on 8 vCPUs (AMD EPYC).", "r²SCAN+rVV10 points that relax a cluster, with the search for lower states (first steps chosen on PET-MAD-S v1.6.0, corrected to them), in the DFT code (75 atoms): 648 s on 16 vCPUs (Intel Xeon).", "search for a cluster's structures at the lone adatom's depth, on the learned potential PET-MAD-S v1.6.0 (75 atoms): 141 s on 16 vCPUs (AMD EPYC).", "search for a cluster's structures at the lone adatom's depth, on the learned potential PET-OMat-S v1.0.0 (75 atoms): 100 s on 16 vCPUs (AMD EPYC).", "r²SCAN+rVV10 points of a first look at a cluster (first steps chosen on PET-MAD-S v1.6.0, corrected to them), in the DFT code, 2 runs (75 atoms): 19 to 20 s each on one H100.", "r²SCAN+rVV10 points of a first look at a cluster (first steps chosen on PET-OMat-S v1.0.0, corrected to them), in the DFT code, 2 runs (75 atoms): 21 s each on one H100.", "r²SCAN+rVV10 points that relax a cluster (first steps chosen on PET-MAD-S v1.6.0, corrected to them), in the DFT code, 2 runs (75 atoms): 22 to 28 s each on one H100.", "r²SCAN+rVV10 points that relax a cluster, with the search for lower states (first steps chosen on PET-MAD-S v1.6.0, corrected to them), in the DFT code (75 atoms): 38 s on one H100.", "PBEsol points that relax a cluster, with the search for lower states (first steps chosen on PET-MAD-S v1.6.0, corrected to them), in the DFT code (75 atoms): 37 s on one H100.", "rev-vdW-DF2 points that relax a cluster, with the search for lower states (first steps chosen on PET-MAD-S v1.6.0, corrected to them), in the DFT code (75 atoms): 30 s on one H100.", "r²SCAN+rVV10 single points of a cluster lifted off its slab, with the search for lower states, in the DFT code (3 atoms): 35 s on one H100."]}